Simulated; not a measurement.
{"material": "C2/m Hf₂Te(100) on Fddd Ag₂SO₄(001)", "family": "metals on semiconductors and insulators", "design": {"substrate": "Ag2SO4", "film": "Hf2Te", "fit": 1}, "method": "One abrupt interface between two stoichiometric slabs in vacuum, at 0 K, with the film strained to the substrate. Indices are on the axes of each space group's standard setting. Each crystal was relaxed beforehand in r²SCAN+rVV10 in VASP. The learned potential PET-MAD ranked its faces and endings, and with D3 chose the arrangement, and but for magnetic metals and some other magnets set the film's thinning and inner displacements and each slab's far face, which DFT holds as they are. r²SCAN+rVV10 in our DFT code (PAW, 480 eV, dipole correction) relaxed up to 6 Å on each side of the interface, and the same atoms of each slab alone, for up to three pairs of endings. The values are those of the pair with the highest work of separation less the cost of its two cuts, which is the potential's less what the bare slabs gain in DFT. Band edges are those of the unstrained bulk crystals in HSE06, plus any spin–orbit shift from r²SCAN in VASP, lined up by the atoms' potentials in each slab's middle, and followed to the interface along any field there.", "check_against_measurements": {"summary": "The barriers were compared with published measurements on 249 pairs, whatever face was measured and with a pair's two barriers related by its measured gap, and were 0.45 eV off for electrons and 0.53 for holes (root mean square), with the largest misses on wide gaps. Their differences between two substrates under one metal beat predicting none, though for electrons only narrowly without the gaps of over 5 eV, but those between two metals on one substrate didn't: they were 0.44 eV off against 0.38, though 70% of those measured at 0.2 eV or more had the right sign. The works were compared with those of 62 pairs, mostly from liquid drops on ceramics or glass and then raised by 28% (the median by which the solid metals' calculated surface energies exceed their liquids' measured surface tensions), and were 0.76 J/m² too high on average, most of all on nitrides, SiC and diamond, and their differences were worse than predicting none (1.04 against 0.54 J/m²). The dipole is unchecked. Where two metals' barriers were calculated to differ by 0.65 eV or more, the measured difference was typically a third of that, so a ranking of metals is the calculation's, and may not hold in real contacts. The 25 electron barriers that were calculated at 0.6 eV or less, with 1.5 eV or more for holes, were 0.5 eV too low on average. About a fifth of the library was added after this comparison: most of its magnets, ordered alloys and semimetals, every crystal of over 24 atoms, and those with Pr, Nd or a noble gas. Eleven electron barriers with those metals, seven of them Cr's, were then 0.77 eV off, or 0.43 without Cr on BN, which was 2.2 eV too low. Three more were stopped unfinished.", "properties": {"electron barrier": {"bar": "missed, with an error in a change of substrate of 0.63 eV, against a bar of 0.40 and 1.31 for predicting no change", "least_change_taken_as_resolved": "0.65 eV"}, "hole barrier": {"bar": "missed, with an error in a change of substrate of 0.80 eV, against a bar of 0.40 and 1.71 for predicting no change", "least_change_taken_as_resolved": "0.8 eV"}}, "failed": {"a barrier's change between two metals on one substrate": "an error of 0.44 eV, against a bar of 0.40 and 0.38 for predicting no change", "work of separation": "an error in a change of 1.04 J/m², against a bar of 0.45 and 0.54 for predicting no change"}}, "known_limit": "Against measurements of liquid metals on crystals with a gap, this method's works of separation did worse than predicting no change. They are those of ideal, clean faces, and can be many times the measured ones, above all on diamond, SiC and nitrides. Our DFT code often warns that a k-mesh, which is shifted off Γ, lacks the crystal's symmetry. For 107 bulk crystals with that warning, the HSE06 gaps were within 0.1 eV of VASP's. Its effect on the slabs is untested.", "warnings": ["Nothing tests how far the two crystals would react in time, or whether this interface could be grown. Other faces, endings or oxygen contents can give very different values."], "caution": "Some of these results are doubtful; see the notes after them.", "substrate": {"formula": "Ag2SO4", "space_group": "Fddd", "lattice_lengths_A": [5.774, 10.155, 12.617], "face": "(001)", "cells_in_the_ending": 1, "outer_planes_before_relaxing": "O₂, Ag₂S at 0.9 Å, O₂ at 1.7 Å", "on_the_relaxed_bare_face": "each element's outermost atom lies at a depth of 0.0 Å for O, 0.8 Å for S and 0.9 Å for Ag", "hse06_gap_eV": 3.16, "r2scan_rvv10_gap_without_spin_orbit_coupling_eV": 1.77, "spin_orbit_coupling_included": true, "bare_ionisation_energy_eV": 7.13, "bare_electron_affinity_eV": 3.97}, "film": {"formula": "Hf2Te", "space_group": "C2/m", "lattice_lengths_A": [15.157, 3.735, 10.036], "face": "(100)", "cells_in_the_ending": 1, "outer_planes_before_relaxing": "Hf₂Te, Te at 0.8 Å, Hf at 2.1 Å, Hf₂ at 2.5 Å", "on_the_relaxed_bare_face": "each element's outermost atom lies at a depth of 0.0 Å for Te and 0.3 Å for Hf", "note": "The lattice lengths are the unstrained crystal's, and the bare levels the strained film's.", "bare_work_function_eV": 4.03}, "fit": "3 cells of Hf₂Te(100) on 4 of Ag₂SO₄(001), with [001] along [010], in 117.3 Å² and 240 atoms; the film is strained by +3.1% and +1.2% in the plane and −1.7% along its normal", "values": {"electron_barrier_eV": 0.72, "hole_barrier_eV": 2.45, "work_of_separation_J_per_m2": 1.76, "shortest_distance_across_A": 2.14, "interface_dipole_eV": -0.66}, "standard_errors": {}, "definitions": {"electron_barrier_eV": "The substrate's conduction edge less the Fermi level.", "hole_barrier_eV": "The Fermi level less the substrate's valence edge.", "work_of_separation_J_per_m2": "The energy to part the interface into two relaxed slabs, with the film still strained.", "shortest_distance_across_A": "The shortest distance between an atom of the substrate and one of the film.", "interface_dipole_eV": "How far joining raises the film's levels against the substrate's, from where a common vacuum level puts them."}, "search": ["the learned potential PET-MAD, with D3's dispersion, relaxed 32 placings, and has a work of separation of 1.81 J/m² for this one", "Ag₂SO₄ ends, before relaxing and in one cell of its face, in O₂, Ag₂S at 0.9 Å, O₂ at 1.7 Å", "Hf₂Te ends, before relaxing and in one cell of its face, in Hf₂Te, Te at 0.8 Å, Hf at 2.1 Å, Hf₂ at 2.5 Å"], "other_endings": [], "bonding": "shortest distance across 2.14 Å (Hf–O, the film's atom first); contacts within 1.17 times their covalent radii and 0.7 Å of both atoms' shortest: Hf–O 6.8 per nm² at 2.14–2.46 Å, Hf–Ag 6.0 per nm² at 2.80–3.01 Å, Te–Ag 3.4 per nm² at 2.85–3.26 Å", "structure": {"cell_A": [[0.0, 10.155, 0.0], [-11.549, 0.0, 0.0], [0.0, 0.0, 46.08]], "symbols": "O O Ag Ag S O O O O Ag Ag S O O O O Ag Ag S O O O O Ag Ag S O O O O Ag Ag S O O O O Ag Ag S O O O O Ag Ag S O O O O Ag Ag S O O O O Ag Ag S O O O O Ag Ag S O O O O Ag Ag S O O O O Ag Ag S O O O O Ag Ag S O O O O Ag Ag S O O O O Ag Ag S O O O O Ag Ag S O O O O Ag Ag S O O O O Ag Ag S O O O O Ag Ag S O O O O Ag Ag S O O O O Ag Ag S O O O O Ag Ag S O O O O Ag Ag S O O O O Ag Ag S O O Te Hf Hf Te Hf Hf Hf Hf Te Hf Hf Te Te Hf Hf Te Hf Hf Hf Hf Te Hf Hf Te Te Hf Hf Te Hf Hf Hf Hf Te Hf Hf Te Te Hf Hf Te Hf Hf Hf Hf Te Hf Hf Te Te Hf Hf Te Hf Hf Hf Hf Te Hf Hf Te Te Hf Hf Te Hf Hf Hf Hf Te Hf Hf Te", "substrate_atoms": 168, "positions_from_the_learned_potential_A": [[-3.49, 1.65, 6.97], [-5.18, 3.42, 6.97], [-7.15, 4.31, 7.89], [-1.51, 0.81, 7.9], [-4.33, 2.54, 7.8], [-3.45, 3.41, 8.66], [-5.2, 1.67, 8.67], [-6.63, 4.21, 10.26], [-2.03, 0.87, 10.26], [-2.94, 3.27, 11.04], [-5.73, 1.81, 11.04], [-2.89, 0.0, 11.11], [-3.73, 0.87, 11.97], [-4.93, 4.21, 11.97], [-6.37, 1.67, 13.41], [-2.29, 3.41, 13.41], [-4.33, 4.38, 14.27], [-4.33, 0.7, 14.27], [-1.44, 2.54, 14.27], [-6.37, 3.41, 15.13], [-2.29, 1.67, 15.13], [-3.73, 4.21, 16.56], [-4.93, 0.87, 16.56], [-5.77, 3.24, 17.42], [-2.89, 1.84, 17.42], [-0.0, 0.0, 17.42], [-0.84, 0.87, 18.28], [-7.82, 4.21, 18.28], [-3.83, 1.8, 19.85], [-5.33, 3.72, 19.7], [-7.39, 4.36, 20.67], [-1.53, 0.6, 20.35], [-4.55, 2.84, 20.61], [-3.56, 3.72, 21.33], [-5.48, 2.22, 21.59], [-6.4, 4.46, 23.35], [-1.92, 1.08, 22.48], [-3.34, 4.51, 23.53], [-5.9, 2.17, 24.13], [-3.05, 0.88, 23.39], [-3.61, 2.16, 23.82], [-5.0, 5.52, 25.03], [-6.37, 6.73, 6.97], [-8.07, 8.5, 6.97], [-10.03, 9.39, 7.89], [-4.39, 5.89, 7.9], [-7.22, 7.62, 7.8], [-6.34, 8.48, 8.66], [-8.08, 6.75, 8.67], [-9.52, 9.29, 10.26], [-4.92, 5.94, 10.26], [-5.82, 8.35, 11.04], [-8.62, 6.89, 11.04], [-5.77, 5.08, 11.11], [-6.62, 5.95, 11.97], [-7.82, 9.29, 11.97], [-9.26, 6.75, 13.41], [-5.17, 8.48, 13.41], [-7.22, 9.46, 14.27], [-7.22, 5.78, 14.27], [-4.33, 7.62, 14.27], [-9.26, 8.48, 15.13], [-5.17, 6.75, 15.13], [-6.62, 9.29, 16.56], [-7.82, 5.95, 16.56], [-8.66, 8.31, 17.42], [-5.77, 6.92, 17.42], [-2.89, 5.08, 17.42], [-3.73, 5.95, 18.28], [-10.7, 9.29, 18.28], [-6.32, 6.82, 19.68], [-8.26, 8.32, 19.73], [-10.22, 9.08, 20.69], [-4.34, 6.12, 20.68], [-7.26, 7.58, 20.55], [-6.5, 8.57, 21.34], [-7.96, 6.58, 21.4], [-8.71, 8.42, 23.09], [-5.79, 6.82, 23.17], [-4.8, 8.68, 24.55], [-10.05, 7.04, 24.61], [-6.16, 5.73, 24.05], [-7.38, 6.05, 24.86], [-7.93, 8.77, 25.42], [-9.26, 1.65, 6.97], [-10.96, 3.42, 6.97], [-1.37, 4.31, 7.89], [-7.28, 0.81, 7.9], [-10.1, 2.54, 7.8], [-9.23, 3.41, 8.66], [-10.97, 1.67, 8.67], [-0.85, 4.21, 10.26], [-7.81, 0.87, 10.26], [-8.71, 3.27, 11.04], [-11.51, 1.81, 11.04], [-8.66, 0.0, 11.11], [-9.51, 0.87, 11.97], [-10.7, 4.21, 11.97], [-0.6, 1.67, 13.41], [-8.06, 3.41, 13.41], [-10.1, 4.38, 14.27], [-10.1, 0.7, 14.27], [-7.22, 2.54, 14.27], [-0.6, 3.41, 15.13], [-8.06, 1.67, 15.13], [-9.51, 4.21, 16.56], [-10.7, 0.87, 16.56], [-0.0, 3.24, 17.42], [-8.66, 1.84, 17.42], [-5.77, 0.0, 17.42], [-6.62, 0.87, 18.28], [-2.04, 4.21, 18.28], [-9.01, 1.5, 19.86], [-10.66, 3.27, 20.11], [-1.35, 3.69, 20.55], [-6.97, 0.63, 20.67], [-9.84, 2.25, 20.83], [-8.97, 2.94, 21.82], [-10.73, 1.27, 21.54], [-1.07, 3.95, 23.07], [-7.18, 0.11, 23.63], [-8.48, 2.99, 24.14], [-11.47, 1.47, 23.74], [-8.31, 9.45, 24.01], [-9.49, 0.11, 24.45], [-10.67, 3.61, 24.48], [-0.6, 6.73, 6.97], [-2.29, 8.5, 6.97], [-4.26, 9.39, 7.89], [-10.17, 5.89, 7.9], [-1.44, 7.62, 7.8], [-0.57, 8.48, 8.66], [-2.31, 6.75, 8.67], [-3.74, 9.29, 10.26], [-10.7, 5.94, 10.26], [-0.05, 8.35, 11.04], [-2.84, 6.89, 11.04], [-0.0, 5.08, 11.11], [-0.84, 5.95, 11.97], [-2.04, 9.29, 11.97], [-3.49, 6.75, 13.41], [-10.95, 8.48, 13.41], [-1.44, 9.46, 14.27], [-1.44, 5.78, 14.27], [-10.1, 7.62, 14.27], [-3.49, 8.48, 15.13], [-10.95, 6.75, 15.13], [-0.84, 9.29, 16.56], [-2.04, 5.95, 16.56], [-2.89, 8.31, 17.42], [-0.0, 6.92, 17.42], [-8.66, 5.08, 17.42], [-9.51, 5.95, 18.28], [-4.93, 9.29, 18.28], [-0.75, 6.44, 20.36], [-2.24, 8.34, 20.14], [-4.37, 9.41, 20.55], [-10.03, 5.77, 20.64], [-1.49, 7.47, 21.1], [-0.56, 8.33, 21.9], [-2.48, 6.83, 22.04], [-4.07, 10.13, 22.84], [-10.79, 5.57, 23.04], [-0.48, 8.82, 24.28], [-2.57, 7.08, 24.43], [-0.02, 4.61, 23.86], [-0.69, 5.36, 24.99], [-2.47, 0.21, 24.62], [-4.38, 5.59, 39.11], [-6.3, 7.83, 38.96], [-4.38, 10.12, 38.67], [-6.3, 2.22, 38.31], [-6.3, 4.87, 37.06], [-4.38, 7.5, 36.67], [-6.3, 9.79, 36.47], [-4.38, 2.28, 36.12], [-4.38, 4.95, 34.86], [-6.3, 7.13, 34.22], [-4.38, 9.47, 34.16], [-6.3, 1.57, 34.07], [-2.45, 5.61, 31.63], [-4.38, 7.87, 31.54], [-2.45, 0.05, 31.48], [-4.32, 2.23, 30.84], [-4.34, 4.87, 29.63], [-2.43, 7.42, 29.1], [-4.34, 9.75, 29.1], [-6.3, 2.17, 28.8], [-6.34, 4.77, 27.6], [-4.43, 6.88, 26.73], [-6.33, 9.43, 26.75], [-4.42, 1.5, 26.73], [-8.23, 5.59, 39.11], [-10.15, 7.83, 38.96], [-8.23, 10.12, 38.67], [-10.15, 2.22, 38.31], [-10.15, 4.87, 37.06], [-8.23, 7.5, 36.67], [-10.15, 9.79, 36.47], [-8.23, 2.28, 36.12], [-8.23, 4.95, 34.86], [-10.15, 7.13, 34.22], [-8.22, 9.47, 34.16], [-10.15, 1.57, 34.07], [-6.3, 5.61, 31.63], [-8.22, 7.87, 31.54], [-6.3, 0.05, 31.48], [-8.25, 2.24, 30.87], [-8.29, 4.87, 29.65], [-6.34, 7.45, 29.1], [-8.25, 9.81, 29.08], [-10.16, 2.22, 28.7], [-10.12, 4.83, 27.43], [-8.16, 6.87, 26.69], [-10.06, 9.35, 26.51], [-8.16, 1.65, 26.68], [-0.53, 5.59, 39.11], [-2.45, 7.83, 38.96], [-0.53, 10.12, 38.67], [-2.45, 2.22, 38.31], [-2.45, 4.87, 37.06], [-0.53, 7.5, 36.67], [-2.45, 9.79, 36.47], [-0.53, 2.28, 36.12], [-0.53, 4.95, 34.86], [-2.45, 7.13, 34.22], [-0.53, 9.47, 34.16], [-2.45, 1.57, 34.07], [-10.15, 5.61, 31.63], [-0.53, 7.87, 31.54], [-10.15, 0.05, 31.48], [-0.53, 2.22, 30.83], [-0.51, 4.87, 29.56], [-10.15, 7.47, 29.1], [-0.53, 9.76, 29.02], [-2.41, 2.17, 28.65], [-2.49, 4.8, 27.44], [-0.52, 6.89, 26.61], [-2.54, 9.32, 26.48], [-0.45, 1.47, 26.62]], "relaxed_positions_A": [[-3.49, 1.65, 6.97], [-5.18, 3.42, 6.97], [-7.15, 4.31, 7.89], [-1.51, 0.81, 7.9], [-4.33, 2.54, 7.8], [-3.45, 3.41, 8.66], [-5.2, 1.67, 8.67], [-6.63, 4.21, 10.26], [-2.03, 0.87, 10.26], [-2.94, 3.27, 11.04], [-5.73, 1.81, 11.04], [-2.89, 0.0, 11.11], [-3.73, 0.87, 11.97], [-4.93, 4.21, 11.97], [-6.37, 1.67, 13.41], [-2.29, 3.41, 13.41], [-4.33, 4.38, 14.27], [-4.33, 0.7, 14.27], [-1.44, 2.54, 14.27], [-6.37, 3.41, 15.13], [-2.29, 1.67, 15.13], [-3.73, 4.21, 16.56], [-4.93, 0.87, 16.56], [-5.77, 3.24, 17.42], [-2.89, 1.84, 17.42], [0.0, 0.0, 17.42], [-0.84, 0.87, 18.28], [-7.82, 4.21, 18.28], [-3.8, 1.82, 19.77], [-5.32, 3.73, 19.64], [-7.34, 4.35, 20.73], [-1.51, 0.66, 20.37], [-4.54, 2.85, 20.55], [-3.57, 3.72, 21.28], [-5.47, 2.21, 21.51], [-6.48, 4.36, 23.36], [-1.9, 1.1, 22.48], [-3.32, 4.48, 23.6], [-5.95, 2.07, 24.31], [-3.06, 0.87, 23.35], [-3.69, 2.14, 23.72], [-5.02, 5.43, 24.98], [-6.37, 6.73, 6.97], [-8.07, 8.5, 6.97], [-10.03, 9.39, 7.89], [-4.39, 5.89, 7.9], [-7.22, 7.62, 7.8], [-6.34, 8.48, 8.66], [-8.08, 6.75, 8.67], [-9.52, 9.29, 10.26], [-4.92, 5.94, 10.26], [-5.82, 8.35, 11.04], [-8.62, 6.89, 11.04], [-5.77, 5.08, 11.11], [-6.62, 5.95, 11.97], [-7.82, 9.29, 11.97], [-9.26, 6.75, 13.41], [-5.17, 8.48, 13.41], [-7.22, 9.46, 14.27], [-7.22, 5.78, 14.27], [-4.33, 7.62, 14.27], [-9.26, 8.48, 15.13], [-5.17, 6.75, 15.13], [-6.62, 9.29, 16.56], [-7.82, 5.95, 16.56], [-8.66, 8.31, 17.42], [-5.77, 6.92, 17.42], [-2.89, 5.08, 17.42], [-3.73, 5.95, 18.28], [-10.7, 9.29, 18.28], [-6.32, 6.81, 19.63], [-8.24, 8.35, 19.68], [-10.16, 9.07, 20.74], [-4.38, 6.08, 20.73], [-7.26, 7.57, 20.51], [-6.48, 8.54, 21.31], [-7.99, 6.58, 21.33], [-8.7, 8.39, 23.06], [-5.69, 6.64, 23.02], [-4.83, 8.62, 24.49], [-10.07, 7.05, 24.57], [-6.15, 5.66, 23.98], [-7.34, 6.14, 24.75], [-7.92, 8.8, 25.39], [-9.26, 1.65, 6.97], [-10.96, 3.42, 6.97], [-1.37, 4.31, 7.89], [-7.28, 0.81, 7.9], [-10.1, 2.54, 7.8], [-9.23, 3.41, 8.66], [-10.97, 1.67, 8.67], [-0.85, 4.21, 10.26], [-7.81, 0.87, 10.26], [-8.71, 3.27, 11.04], [-11.51, 1.81, 11.04], [-8.66, 0.0, 11.11], [-9.51, 0.87, 11.97], [-10.7, 4.21, 11.97], [-0.6, 1.67, 13.41], [-8.06, 3.41, 13.41], [-10.1, 4.38, 14.27], [-10.1, 0.7, 14.27], [-7.22, 2.54, 14.27], [-0.6, 3.41, 15.13], [-8.06, 1.67, 15.13], [-9.51, 4.21, 16.56], [-10.7, 0.87, 16.56], [0.0, 3.24, 17.42], [-8.66, 1.84, 17.42], [-5.77, 0.0, 17.42], [-6.62, 0.87, 18.28], [-2.04, 4.21, 18.28], [-9.0, 1.48, 19.81], [-10.68, 3.22, 20.01], [-1.32, 3.88, 20.55], [-6.98, 0.62, 20.72], [-9.85, 2.24, 20.77], [-8.99, 2.96, 21.75], [-10.72, 1.27, 21.5], [-1.11, 3.99, 22.95], [-7.16, 0.07, 23.53], [-8.49, 3.0, 24.18], [-11.47, 1.44, 23.78], [-8.29, 9.44, 23.96], [-9.46, 0.12, 24.38], [-10.68, 3.62, 24.29], [-0.6, 6.73, 6.97], [-2.29, 8.5, 6.97], [-4.26, 9.39, 7.89], [-10.17, 5.89, 7.9], [-1.44, 7.62, 7.8], [-0.57, 8.48, 8.66], [-2.31, 6.75, 8.67], [-3.74, 9.29, 10.26], [-10.7, 5.94, 10.26], [-0.05, 8.35, 11.04], [-2.84, 6.89, 11.04], [-0.0, 5.08, 11.11], [-0.84, 5.95, 11.97], [-2.04, 9.29, 11.97], [-3.49, 6.75, 13.41], [-10.95, 8.48, 13.41], [-1.44, 9.46, 14.27], [-1.44, 5.78, 14.27], [-10.1, 7.62, 14.27], [-3.49, 8.48, 15.13], [-10.95, 6.75, 15.13], [-0.84, 9.29, 16.56], [-2.04, 5.95, 16.56], [-2.89, 8.31, 17.42], [0.0, 6.92, 17.42], [-8.66, 5.08, 17.42], [-9.51, 5.95, 18.28], [-4.93, 9.29, 18.28], [-0.73, 6.52, 20.16], [-2.24, 8.4, 19.98], [-4.35, 9.47, 20.53], [-10.07, 5.67, 20.62], [-1.49, 7.52, 20.94], [-0.57, 8.37, 21.76], [-2.45, 6.86, 21.87], [-4.03, 10.08, 22.75], [-10.85, 5.62, 22.91], [-0.49, 8.84, 24.27], [-2.56, 7.1, 24.35], [-0.04, 4.64, 23.73], [-0.71, 5.35, 24.88], [-2.53, 0.24, 24.6], [-4.37, 5.63, 39.07], [-6.3, 7.88, 38.92], [-4.38, 10.17, 38.62], [-6.3, 2.27, 38.27], [-6.3, 4.91, 37.01], [-4.38, 7.54, 36.63], [-6.3, 9.84, 36.43], [-4.38, 2.33, 36.08], [-4.37, 4.99, 34.82], [-6.3, 7.17, 34.18], [-4.37, 9.51, 34.12], [-6.3, 1.62, 34.03], [-2.45, 5.65, 31.59], [-4.37, 7.91, 31.5], [-2.45, 0.1, 31.43], [-4.32, 2.28, 30.86], [-4.33, 4.86, 29.56], [-2.43, 7.46, 29.01], [-4.35, 9.78, 29.08], [-6.33, 2.24, 28.82], [-6.35, 4.76, 27.55], [-4.42, 6.85, 26.7], [-6.28, 9.44, 26.73], [-4.43, 1.54, 26.75], [-8.22, 5.63, 39.07], [-10.15, 7.88, 38.92], [-8.22, 10.17, 38.62], [-10.15, 2.27, 38.27], [-10.15, 4.91, 37.01], [-8.22, 7.54, 36.63], [-10.15, 9.84, 36.43], [-8.22, 2.33, 36.08], [-8.22, 4.99, 34.82], [-10.15, 7.17, 34.18], [-8.22, 9.51, 34.12], [-10.15, 1.62, 34.03], [-6.3, 5.65, 31.59], [-8.22, 7.91, 31.5], [-6.3, 0.1, 31.43], [-8.27, 2.29, 30.9], [-8.3, 4.88, 29.6], [-6.33, 7.49, 29.04], [-8.23, 9.82, 29.07], [-10.14, 2.27, 28.69], [-10.08, 4.83, 27.34], [-8.13, 6.88, 26.64], [-10.05, 9.36, 26.47], [-8.15, 1.67, 26.68], [-0.52, 5.63, 39.07], [-2.45, 7.88, 38.92], [-0.53, 10.17, 38.62], [-2.45, 2.27, 38.27], [-2.45, 4.91, 37.01], [-0.53, 7.54, 36.63], [-2.45, 9.84, 36.43], [-0.53, 2.33, 36.08], [-0.53, 4.99, 34.82], [-2.45, 7.17, 34.18], [-0.52, 9.51, 34.12], [-2.45, 1.62, 34.03], [-10.15, 5.65, 31.59], [-0.52, 7.91, 31.5], [-10.15, 0.1, 31.43], [-0.52, 2.26, 30.84], [-0.5, 4.87, 29.49], [-10.14, 7.49, 29.03], [-0.52, 9.77, 29.0], [-2.4, 2.23, 28.67], [-2.48, 4.78, 27.36], [-0.53, 6.87, 26.57], [-2.54, 9.33, 26.46], [-0.45, 1.45, 26.6]], "largest_force_eV_per_A": 0.034}, "notes_on_the_results": {"warnings": ["Alone, the slab of Ag₂SO₄ carries a field, by which its bare levels were moved 0.13 eV.", "The joined cell has rearranged, moving an atom of Ag in Ag₂SO₄ by 1.6 Å, and another search could end elsewhere."]}, "run_times": ["structure search with the learned potential PET-MAD and D3 (240 atoms): 954 s on 16 vCPUs (AMD EPYC).", "r²SCAN+rVV10 potentials and edges of a bulk crystal in our DFT code (14 atoms): 7 s on 16 vCPUs (AMD EPYC).", "HSE06 band edges of a bulk crystal in our DFT code (14 atoms): 24 s on 16 vCPUs (AMD EPYC).", "r²SCAN+rVV10 relaxation of a slab in our DFT code, 3 runs (72 to 240 atoms): 155 to 1,469 s each on 16 vCPUs (AMD EPYC).", "r²SCAN+rVV10 single point of a slab in our DFT code (240 atoms): 688 s on 60 vCPUs (Intel Xeon).", "r²SCAN+rVV10 single point of a slab in our DFT code, 2 runs (72 to 168 atoms): 100 to 273 s each on 16 vCPUs (AMD EPYC)."]}